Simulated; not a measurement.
{"property": "nucleation of a metal on a surface: a small cluster, flat against heaped", "metal": "Mg", "atoms": 2, "substrate": "W(110)", "series": ["Mg clusters on W(110), by the number of atoms", "Clusters of 2 atoms on W(110), by the metal", "Clusters of 2 Mg atoms, by the substrate"], "slab": "The slab was cut from the bulk crystal, and its lowest 48 atoms are held. Its cell has 96 atoms.", "method": "Plane-wave PAW DFT, with a dipole correction, a 3×3 k-mesh and 0.15 eV of Gaussian smearing, from which the energies are extrapolated to none. r²SCAN+rVV10 (cutoff 450 eV) chose the structures. RPBE (420 eV) and PBEsol (420 eV) relaxed those again wherever they give a value, with no wider search. Each of these has its own lattice constant. In the DFT code each final energy had a search for lower electronic states with collinear spins, which doesn't try every magnetic order. There is no spin–orbit, zero-point or thermal term, and no vibrations were calculated. The free atom is in each method's lowest state, which needn't be the real atom's.", "search": "The learned potentials PET-MAD-S v1.6.0 and PET-OMat-S v1.0.0 (with D3) relaxed 200 random, grown and altered starts, and any that split or came within 4.3 Å of its periodic image was dropped. r²SCAN+rVV10 at 450 eV on a 2×2 k-mesh shifted off Γ began to relax 12 of their low structures, and went on with 9, of which 1 had the full settings. A potential also chose some of the relaxations' steps, but every structure here ends on DFT's own forces (at most 0.06 eV/Å, or 0.08 in the other relaxed methods).", "definitions": "A cluster is heaped if an atom sits on top of others, or stands over 1.2 Å above one and clearly further from the slab, so an upright one counts. Any other is called flat, and can be tilted, puckered or even three-dimensional. Either may be a saddle. One under which a bond of the slab has parted counts apart, as reacted. Reactions, alloying and defects weren't searched for. But for their difference, the energies are of the lower of flat and heaped, and a positive binding is a gain.", "known_errors": "This method missed our own marks against measurements. In r²SCAN+rVV10, dimers' binding on metals had a median error of 47% (0.09 eV; always guessing the measured median gives 34%), too strong in 6 of 14, with the right sign in 10 of 11 changes over 0.1 eV. Lone atoms' binding, nearly all on metals, had a median error of 26% (0.53 eV; always guessing the measured median gives 15%), too strong in 21 of 26, with the right sign in 48 of 62 changes over 0.1 eV. Whether the flat cluster of six is the lower gave the observed wetting in 50 of 59 pairs, and wrongly said 'wets' in 9 and 'does not wet' in 0, while guessing that metals alone are wetted gets 50. No nitride, silica or passivated face was among these. A search of twice the effort from another seed, on 25 random pairs of this sort, ended over 0.1 eV lower for 8 of 129 structures and as much higher for 1 (by at most 1.2 eV, or 11% of that one's binding against free atoms). It found 6 forms that the first hadn't, and missed 3. With a denser mesh (and a metal one layer thicker) or a wider sheet, the binding per atom of 12 clusters of four against free atoms moved by at most 0.09 eV (2%). Heaped less flat moved by at most 0.11 eV (10% of its mean size), but for one case whose new search missed the lowest heap, by 2.0 eV.", "energies_eV": {"binding per atom, against lone adatoms": {"r²SCAN+rVV10": 0.01, "RPBE": 0.03, "PBEsol": 0.02}, "binding of the last atom, against a lone adatom": {"r²SCAN+rVV10": 0.03, "RPBE": 0.07, "PBEsol": 0.04}, "energy per atom over the bulk metal": {"r²SCAN+rVV10": -0.63, "RPBE": -0.46, "PBEsol": -0.58}, "binding per atom, against free atoms": {"r²SCAN+rVV10": 2.45, "RPBE": 1.8, "PBEsol": 2.3}}, "agreement_on_the_sign": {"binding per atom, against lone adatoms": "too close to tell, as a value is within 0.04 eV of zero"}, "forms_not_found": {"heaped": "Of the heaped structures that r²SCAN+rVV10 followed, 5 became flat."}, "structures_in_r²SCAN+rVV10": {"surface_cell_ang": [[10.95, -7.74], [7.3, 10.33]], "flat": {"shape": "a line", "raised_atoms": 0, "distances_between_neighbours_ang": [3.25], "each_atom's_nearest_in_the_slab_ang": ["W 2.77, W 2.77, W 3.17, W 3.17", "W 2.76, W 2.77, W 3.16, W 3.18"], "heights_over_the_clean_slab's_highest_atom_but_H_ang": [2.26, 2.26], "largest_move_of_a_slab_atom_but_H_ang": 0.05, "bader_charge_e": 2.32, "atoms'_Hirshfeld_moments_muB": [0.0, 0.0], "moment_of_the_cell_muB": 0.0, "work_function_eV": 4.15, "binding_within_the_cluster_lifted_off_and_frozen_eV": 0.11, "binding_of_that_frozen_cluster_to_the_slab_eV": 4.78, "distance_to_its_periodic_image_ang": 9.4, "atoms_from_its_middle_ang": ["Mg -0.94 -1.32 0.00", "Mg 0.94 1.32 0.00"], "nearest_slab_atoms_ang": ["W 0.00 0.01 -2.24", "W -1.85 -2.61 -2.27", "W 1.85 2.63 -2.27", "W 2.75 0.01 -2.24", "W 0.91 -2.59 -2.24", "W -2.75 0.00 -2.24", "W -0.91 2.60 -2.24"]}}, "lone_adatom": {"binding_against_the_free_atom_eV": {"r²SCAN+rVV10": 2.43, "RPBE": 1.76, "PBEsol": 2.27}, "in_r²SCAN+rVV10": {"each_atom's_nearest_in_the_slab_ang": ["W 2.77, W 2.78, W 3.13, W 3.14"], "heights_over_the_clean_slab's_highest_atom_but_H_ang": [2.24], "largest_move_of_a_slab_atom_but_H_ang": 0.04, "bader_charge_e": 1.18, "atoms'_Hirshfeld_moments_muB": [0.0], "moment_of_the_cell_muB": 0.0, "work_function_eV": 4.46}}, "free_atom's_unpaired_electrons": {"r²SCAN+rVV10": 0.0, "RPBE": 0.0, "PBEsol": 0.0}, "bulk_metal_cohesive_energy_eV": {"r²SCAN+rVV10": 1.82, "RPBE": 1.33, "PBEsol": 1.72}, "clean_slab_in_r²SCAN+rVV10": {"work_function_eV": 4.98}, "run_times": ["search for a cluster's structures on the learned potential PET-MAD-S v1.6.0, 2 runs (97 to 98 atoms): 147 to 302 s each on 8 vCPUs (AMD EPYC).", "search for a cluster's structures on the learned potential PET-OMat-S v1.0.0, 2 runs (97 to 98 atoms): 58 to 208 s each on 8 vCPUs (Intel Xeon).", "r²SCAN+rVV10 points of a first look at a cluster (first steps chosen on PET-MAD-S v1.6.0, corrected to them), in the DFT code, 3 runs (97 to 98 atoms): 289 to 397 s each on 8 vCPUs (AMD EPYC 9755).", "r²SCAN+rVV10 points of a first look at a cluster (first steps chosen on PET-OMat-S v1.0.0, corrected to them), in the DFT code, 14 runs (97 to 98 atoms): 167 to 499 s each on 8 vCPUs (AMD EPYC, AMD EPYC 9755, Intel Xeon).", "r²SCAN+rVV10 points that relax a cluster (first steps chosen on PET-OMat-S v1.0.0, corrected to them), in the DFT code, 11 runs (97 to 98 atoms): 402 to 5,815 s each on 8 vCPUs (AMD EPYC, AMD EPYC 9755, Intel Xeon).", "r²SCAN+rVV10 points that relax a cluster, with the search for lower states (first steps chosen on PET-OMat-S v1.0.0, corrected to them), in the DFT code, 2 runs (97 to 98 atoms): 563 to 1,338 s each on 32 vCPUs (AMD EPYC).", "RPBE points that relax a cluster, with the search for lower states (first steps chosen on PET-OMat-S v1.0.0, corrected to them), in the DFT code, 2 runs (97 to 98 atoms): 214 to 554 s each on 32 vCPUs (AMD EPYC).", "PBEsol points that relax a cluster, with the search for lower states (first steps chosen on PET-OMat-S v1.0.0, corrected to them), in the DFT code, 2 runs (97 to 98 atoms): 234 to 317 s each on 32 vCPUs (AMD EPYC, Intel Xeon).", "r²SCAN+rVV10 single points of a cluster lifted off its slab, with the search for lower states, in the DFT code (2 atoms): 87 s on 8 vCPUs (Intel Xeon).", "r²SCAN+rVV10 relaxation of a bulk metal in the DFT code, 2 runs (1 to 2 atoms): 9 to 15 s each on 8 vCPUs (AMD EPYC).", "r²SCAN+rVV10 relaxation of a clean slab (96 atoms): 824 s on 16 vCPUs (AMD EPYC).", "test of whether clusters break a slab's bonds, on the learned potential PET-MAD-S v1.6.0 (100 atoms): 83 s on 4 vCPUs (AMD EPYC).", "test of whether clusters break a slab's bonds, on the learned potential PET-OMat-S v1.0.0 (100 atoms): 55 s on 4 vCPUs (AMD EPYC).", "RPBE relaxation of a bulk metal in the DFT code, 2 runs (1 to 2 atoms): 7 s each on 8 vCPUs (AMD EPYC).", "RPBE relaxation of a clean slab, 2 runs (96 atoms): 51 to 426 s each on 16 vCPUs (AMD EPYC).", "PBEsol relaxation of a bulk metal in the DFT code, 2 runs (1 to 2 atoms): 7 to 8 s each on 8 vCPUs (AMD EPYC).", "PBEsol relaxation of a clean slab, 2 runs (96 atoms): 50 to 368 s each on 16 vCPUs (AMD EPYC).", "r²SCAN+rVV10 single point of a clean slab, with the search for lower states, in the DFT code (96 atoms): 764 s on 16 vCPUs (AMD EPYC).", "r²SCAN+rVV10 states of a free atom in the DFT code (1 atoms): 36 s on 8 vCPUs (AMD EPYC).", "RPBE single point of a clean slab, with the search for lower states, in the DFT code (96 atoms): 435 s on 16 vCPUs (AMD EPYC).", "RPBE states of a free atom in the DFT code (1 atoms): 7 s on 8 vCPUs (AMD EPYC).", "PBEsol single point of a clean slab, with the search for lower states, in the DFT code (96 atoms): 374 s on 16 vCPUs (AMD EPYC).", "PBEsol states of a free atom in the DFT code (1 atoms): 6 s on 8 vCPUs (AMD EPYC)."]}